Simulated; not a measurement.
{"subject": "Segregation of Sc to the Σ11 (113)[1-10] symmetric tilt boundary of Ir (fcc)", "series": ["Guests at the Σ11 (113)[1-10] symmetric tilt boundary of Ir (fcc), in which the guest changes", "Sc at the grain boundaries of Ir (fcc), in which the boundary changes", "Sc at the Σ11 (113)[1-10] symmetric tilt boundary of fcc metals, in which the host changes"], "method": "Plane-wave PAW r²SCAN, at a cutoff of 570 eV, with no spin–orbit coupling, zero-point energy or entropy. The periodic cell has 154 sites and one guest for every 0.86 nm² of the boundary, 9.0 Å from its images. Its size is fixed, and its second boundary, whose atoms are held, is 12.9 Å away. The learned potential PET-MAD proposed forms at the boundary from 19 starts. r²SCAN relaxed 4 of those forms, mostly the likeliest to be lowest. The perfect crystal, in a cell of 108 sites, was searched likewise. The starts had the guest both on sites and in holes, and an atom that it replaces goes to the perfect crystal. A guest beside a vacancy wasn't tried, and a large one may lie lower there. Relaxations ran to 0.015 eV/Å, looser than the program's default, on 4 k-points with a Gaussian smearing of 0.25 eV. Each energy is a single point on 28 k-points, at a smearing of 0.15 eV, with a search for lower electronic states, extrapolated to no smearing. In those the program solves a few k-points and interpolates to the rest, which isn't its default, and the search's trials take a coarser mesh. The other cells' meshes are about as dense. The other methods are such single points on r²SCAN's lowest structures, scaled to their own volume of Ir: PBEsol (330 eV, lengths × 0.9959) and RPBE (330 eV, lengths × 1.011). Neighbours are an element's atoms up to 1.25 times as far as its nearest. A segregation energy is a form's energy less that of the guest's lowest form in the perfect crystal, so a negative one means that the boundary binds it. Whether the guest would dissolve or precipitate isn't tested.", "known_errors": "In our tests on 14 cases in metals, twice the area moved the lowest segregation energy by 0.04 eV on average (6% of the mean size, and at most 0.20 eV), and the change in the work of separation by 0.05 eV on average (5% of the mean size, and at most 0.39 eV). Harder searches on other potentials found a form over 0.05 eV lower, in the bulk or at the boundary, in none of 40 random cases, and on the faces in 1 of 40.", "lab_check": "This sort missed its lab check, of segregation energies in metals. Differences between guests' enthalpies in one metal were off by 0.43 eV, or 139% of their measured size. The median of three of our higher-energy boundaries stood for a polycrystal. Ours is the lowest site's energy at 0 K, while a measurement is made hot, and averages over many sites.", "clean_boundary": {"method": "r²SCAN", "crystal": "fcc", "sigma": 11, "disorientation_deg": 50.48, "energy_J_m2": 0.605, "excess_volume_A": 0.13, "work_of_separation_J_m2": 5.66, "roomiest_hole_radius_A": 2.08, "roomiest_hole_radius_in_the_bulk_A": 1.92, "repeat_in_coincidence_cells": 1, "found_by": "A search of 2,755 trials on interatomic potentials, ranked by the learned PET-MAD, varied the grains' slide, the boundary's number of atoms and its repeat, at the crystal's composition. r²SCAN relaxed the lowest candidates, and this is the lowest of those that ended soundly, or the simplest that ties with it."}, "in_the_perfect_crystal": [{"form": "in place of Ir", "r²SCAN": {"site_without_the_guest": {"neighbours": "12 Ir at a mean 2.72 Å", "Voronoi_volume_A3": 14.2}, "guest_to_neighbours_A": {"Ir": [2.74, 2.74, 2.74, 2.74, 2.74, 2.74, 2.74, 2.74, 2.74, 2.74, 2.74, 2.74]}, "guest_Voronoi_volume_A3": 14.5, "largest_move_of_the_host_A": 0.03, "guest_Bader_charge_e": 1.6}}], "at_the_boundary": [{"form": "in place of Ir, on the plane (the roomiest site)", "such_places_per_nm2": 8.16, "r²SCAN": {"site_without_the_guest": {"neighbours": "12 Ir at a mean 2.75 Å", "Voronoi_volume_A3": 15.0}, "guest_to_neighbours_A": {"Ir": [2.75, 2.75, 2.75, 2.75, 2.75, 2.75, 2.77, 2.77, 2.84, 2.84, 2.84, 2.84]}, "guest_Voronoi_volume_A3": 15.5, "largest_move_of_the_host_A": 0.06, "guest_Bader_charge_e": 1.63, "segregation_energy_eV": -0.28}}, {"form": "in place of Ir, 1.3 Å from the plane", "such_places_per_nm2": 16.32, "r²SCAN": {"site_without_the_guest": {"neighbours": "11 Ir at a mean 2.70 Å", "Voronoi_volume_A3": 14.6}, "guest_to_neighbours_A": {"Ir": [2.56, 2.72, 2.72, 2.73, 2.75, 2.75, 2.76, 2.76, 2.76, 2.77, 2.8]}, "guest_Voronoi_volume_A3": 15.1, "largest_move_of_the_host_A": 0.07, "guest_Bader_charge_e": 1.6, "segregation_energy_eV": -0.1}}, {"form": "in place of Ir, 2.3 Å from the plane", "such_places_per_nm2": 16.32, "r²SCAN": {"site_without_the_guest": {"neighbours": "12 Ir at a mean 2.72 Å", "Voronoi_volume_A3": 14.3}, "guest_to_neighbours_A": {"Ir": [2.69, 2.69, 2.7, 2.74, 2.74, 2.75, 2.75, 2.77, 2.77, 2.77, 2.78, 2.78]}, "guest_Voronoi_volume_A3": 14.6, "largest_move_of_the_host_A": 0.05, "guest_Bader_charge_e": 1.6, "segregation_energy_eV": 0.0}}, {"form": "in place of Ir, 3.6 Å from the plane (the tightest site)", "such_places_per_nm2": 16.32, "r²SCAN": {"site_without_the_guest": {"neighbours": "12 Ir at a mean 2.71 Å", "Voronoi_volume_A3": 14.1}, "guest_to_neighbours_A": {"Ir": [2.7, 2.7, 2.73, 2.73, 2.73, 2.74, 2.74, 2.74, 2.74, 2.75, 2.75, 2.76]}, "guest_Voronoi_volume_A3": 14.5, "largest_move_of_the_host_A": 0.04, "guest_Bader_charge_e": 1.6, "segregation_energy_eV": 0.05}}], "lowest_form": {"segregation_energy_eV": {"r²SCAN": -0.28, "PBEsol": -0.3, "RPBE": -0.29}, "agreement": "The methods agree on the sign. In r²SCAN, PBEsol and RPBE the boundary binds the guest. They span 0.02 eV, or 7% of the largest."}, "cohesion": {"method": "The cell is parted at the weakest cut that was found for the clean boundary (others may be as weak) by 13 Å of vacuum, with a dipole correction, and relaxed. The change in the work of separation is the guest's energy on the faces less that in its lowest form at the boundary (Rice and Wang's measure), so a positive one strengthens it and a negative one embrittles it. This is ideal brittle parting, with no plasticity, and it matters only as far as the guest gathers there. r²SCAN relaxed 3 of the potential's forms on the faces.", "lab_check": "This sort passed its lab check, of the sign of a guest's effect on cohesion in metals. Most of those measurements are loose, and the size of the change is unchecked.", "with_the_guest_in_its_lowest_form_on_or_just_under_either_face": {"form": "added, 1.3 Å beyond the outermost plane of a face", "r²SCAN": {"guest_to_neighbours_A": {"Ir": [2.63, 2.63, 2.76, 2.76, 2.82]}, "largest_move_of_the_host_A": 0.06, "guest_Bader_charge_e": 1.57, "change_in_work_function_eV": -1.12, "segregation_energy_eV": -0.94}, "change_in_work_of_separation_eV_per_guest": {"r²SCAN": -0.66, "PBEsol": -0.81, "RPBE": -0.53}, "at_this_coverage": {"r²SCAN": {"J_m2": -0.12, "percent_of_the_clean_work": -2.2}}, "agreement": "The methods agree on the sign. In r²SCAN, PBEsol and RPBE it lowers the work of separation of the boundary. They span 0.28 eV, or 35% of the largest."}, "with_the_guest_left_where_that_cut_finds_it": {"form": "in place of Ir, 0.3 Å beyond the outermost plane of a face", "r²SCAN": {"site_without_the_guest": {"neighbours": "7 Ir at a mean 2.64 Å"}, "guest_off_that_site_A": 0.39, "guest_to_neighbours_A": {"Ir": [2.69, 2.8, 2.8, 2.83, 2.83, 2.88, 2.89]}, "largest_move_of_the_host_A": 0.09, "guest_Bader_charge_e": 1.63, "change_in_work_function_eV": -0.56, "segregation_energy_eV": -0.81}, "change_in_work_of_separation_eV_per_guest": {"r²SCAN": -0.52, "PBEsol": -0.69, "RPBE": -0.44}, "at_this_coverage": {"r²SCAN": {"J_m2": -0.1, "percent_of_the_clean_work": -1.7}}, "agreement": "The methods agree on the sign. In r²SCAN, PBEsol and RPBE it lowers the work of this parting, which isn't the easiest. They span 0.25 eV, or 36% of the largest."}}, "structure": {"about": "The lowest form at the boundary, relaxed in r²SCAN, in Å, from the guest outwards. The boundary is normal to z.", "cell": [[9.516, -4.509, 0.0], [0.0, 9.017, 0.0], [0.0, 0.0, 25.764]], "atoms": "Sc 0.00 0.00 0.00; Ir 1.36 -0.34 -2.36; Ir 0.00 -2.42 -1.30; Ir 1.37 -0.34 2.36; Ir -1.37 -0.34 2.36; Ir 0.00 -2.42 1.30; Ir -1.37 -0.34 -2.36; Ir -2.77 0.12 0.00; Ir 2.77 0.12 0.00; Ir -1.35 2.14 1.29; Ir 1.35 2.14 1.29; Ir 1.35 2.14 -1.29; Ir -1.36 2.14 -1.29; Ir 2.70 -2.36 -1.29; Ir 2.70 -2.36 1.29; Ir -2.70 -2.36 1.29; Ir -2.70 -2.36 -1.29; Ir 0.00 1.70 3.55; Ir 0.00 1.70 -3.55; Ir 1.37 -4.42 0.00; Ir 4.07 -0.33 -2.35; Ir 4.07 -0.33 2.35; Ir -4.08 -0.33 2.35; Ir -4.08 -0.33 -2.35; Ir 1.36 -2.80 3.56; Ir 1.36 -2.79 -3.56; Ir -1.36 -2.80 3.56; Ir -1.36 -2.79 -3.56; Ir 0.00 -0.74 4.70; Ir 0.00 -0.74 -4.70; Ir 0.00 4.13 2.37; Ir 0.00 4.13 -2.37; Ir 4.07 2.13 -1.29; Ir -4.08 2.13 1.29; Ir 4.08 2.13 1.29; Ir -4.08 2.13 -1.29; Ir 2.72 1.71 3.56; Ir 2.72 1.71 -3.56; Ir -2.72 1.71 3.56; Ir -2.72 1.71 -3.56; Ir -1.37 4.60 0.00; Ir 2.73 -0.74 4.72; Ir 2.73 -0.74 -4.72; Ir -2.74 -0.74 4.72; Ir -2.74 -0.74 -4.72; Ir -2.73 4.19 2.36; Ir -2.74 4.19 -2.36; Ir 4.05 -4.41 0.00; Ir 2.73 -4.82 -2.36; Ir 2.73 -4.82 2.36; Ir 4.07 -2.80 -3.55; Ir 4.07 -2.80 3.55; Ir -4.05 4.61 0.00; Ir 1.36 1.30 5.87; Ir 1.36 1.30 -5.87; Ir -1.36 1.30 5.87; Ir -1.36 1.30 -5.87; Ir 1.36 3.76 4.70; Ir 1.36 3.77 -4.70; Ir -1.36 3.76 4.70; Ir -1.36 3.77 -4.70; Ir 0.00 -3.21 -5.87; Ir 0.00 -3.21 5.87; Ir 2.71 -3.21 -5.88; Ir 2.72 -3.21 5.88; Ir -2.72 -3.21 5.88; Ir -2.72 -3.20 -5.88; Ir 1.36 -1.16 7.02; Ir -1.36 -1.16 7.02; Ir 1.36 -1.16 -7.02; Ir -1.36 -1.15 -7.02; Ir 4.08 1.31 -5.87; Ir 4.08 1.31 5.87; Ir -4.08 1.31 5.87; Ir -4.08 1.31 -5.87; Ir -4.08 3.76 4.70; Ir -4.08 3.77 -4.70; Ir 0.00 3.35 7.02; Ir 0.00 3.35 -7.02; Ir 4.08 -5.25 4.70; Ir 4.08 -5.25 -4.70; Ir 4.08 -1.15 -7.02; Ir -4.08 -1.16 7.02; Ir 4.08 -1.16 7.02; Ir -4.08 -1.15 -7.02; Ir 0.00 0.89 8.19; Ir 0.00 0.89 -8.19; Ir -4.07 6.22 3.55; Ir -4.07 6.22 -3.55; Ir -2.72 3.35 7.02; Ir -2.72 3.35 -7.02; Ir 2.71 0.89 -8.19; Ir 2.72 0.89 8.19; Ir -2.72 0.89 8.19; Ir -2.72 0.89 -8.19; Ir 1.36 -3.62 -8.19; Ir 1.36 -3.62 8.19; Ir -1.36 -3.62 8.19; Ir -1.36 -3.62 -8.19; Ir 2.72 -5.67 7.02; Ir 2.72 -5.66 -7.02; Ir 0.00 -1.56 9.33; Ir 0.00 -1.56 -9.33; Ir 4.07 -3.62 -8.19; Ir 2.72 -1.56 9.33; Ir 4.08 -3.62 8.19; Ir 2.72 -1.56 -9.33; Ir -2.72 -1.56 9.33; Ir -2.72 -1.56 -9.33; Ir -1.36 2.95 9.33; Ir 1.36 2.95 9.33; Ir 1.36 2.95 -9.33; Ir -1.36 2.95 -9.33; Ir -4.08 2.95 9.33; Ir -4.09 2.95 -9.33; Ir -4.08 5.40 8.19; Ir -4.08 5.40 -8.19; Ir 1.36 0.49 -10.54; Ir 1.36 0.49 10.54; Ir -1.36 0.49 10.54; Ir -1.36 0.49 -10.54; Ir 0.00 -4.02 10.54; Ir 0.00 -4.02 -10.54; Ir -4.08 0.49 -10.54; Ir 4.08 0.49 10.54; Ir 4.08 0.49 -10.54; Ir -4.08 0.49 10.54; Ir 2.72 -4.02 10.54; Ir 2.72 -4.02 -10.54; Ir 1.36 -1.98 -11.59; Ir 1.36 -1.98 11.59; Ir -1.36 -1.98 -11.59; Ir -1.36 -1.98 11.59; Ir 4.08 -6.07 -9.33; Ir 4.08 -6.07 9.33; Ir 0.00 2.53 -11.59; Ir 0.00 2.53 11.59; Ir -2.72 5.00 -10.54; Ir -2.72 5.00 10.54; Ir 2.72 2.53 -11.59; Ir 2.72 2.53 11.59; Ir -2.72 2.53 -11.59; Ir -2.72 2.53 11.59; Ir 4.08 -1.98 -11.59; Ir 4.08 -1.98 11.59; Ir -4.08 -1.98 -11.59; Ir -4.08 -1.98 11.59; Ir 0.00 0.05 -12.88; Ir 2.72 0.05 -12.88; Ir -2.72 0.05 -12.88; Ir 1.36 -4.46 -12.88; Ir -1.36 4.56 -12.88; Ir 4.08 -4.46 -12.88; Ir -4.08 4.56 -12.88"}, "run_times": ["relaxations with the learned potential PET-MAD, which propose the guest's sites, 3 runs (108 to 154 atoms): 126 to 242 s each on 16 vCPUs (AMD EPYC).", "r²SCAN relaxation, 4 runs (108 to 109 atoms): 135 to 628 s each on 8 vCPUs (AMD EPYC).", "r²SCAN single point, with a search for lower electronic states, in the DFT code (108 atoms): 302 s on 16 vCPUs (AMD EPYC).", "r²SCAN single point, with a search for lower electronic states, in the DFT code, 8 runs (108 to 155 atoms): 46 to 126 s each on one H200.", "PBEsol stresses of the perfect crystal, for its lattice, in the DFT code (1 atoms): 5 s on 16 vCPUs (AMD EPYC).", "PBEsol single point, with a search for lower electronic states, in the DFT code, 2 runs (108 atoms): 139 to 161 s each on 8 vCPUs (AMD EPYC).", "RPBE stresses of the perfect crystal, for its lattice, in the DFT code (1 atoms): 5 s on 16 vCPUs (AMD EPYC).", "RPBE single point, with a search for lower electronic states, in the DFT code, 2 runs (108 atoms): 145 to 215 s each on 8 vCPUs (AMD EPYC).", "r²SCAN relaxation (154 atoms): 15 s on one H100.", "r²SCAN relaxation, 3 runs (154 atoms): 237 to 478 s each on 16 vCPUs (AMD EPYC, Intel Xeon).", "r²SCAN relaxation, 7 runs (154 to 155 atoms): 12 to 21 s each on one H200.", "r²SCAN single point, with a search for lower electronic states, in the DFT code (154 atoms): 69 s on one H100.", "PBEsol single point, with a search for lower electronic states, in the DFT code, 4 runs (154 to 155 atoms): 30 to 41 s each on one H200.", "PBEsol single point, with a search for lower electronic states, in the DFT code (154 atoms): 652 s on 16 vCPUs (AMD EPYC).", "RPBE single point, with a search for lower electronic states, in the DFT code, 4 runs (154 to 155 atoms): 25 to 49 s each on one H200.", "RPBE single point, with a search for lower electronic states, in the DFT code (154 atoms): 777 s on 16 vCPUs (AMD EPYC)."]}